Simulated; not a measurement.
{"step": "CH3CH2CH2CH2* → CH3CH2CHCH2* + H*", "face": "Rh(100)", "method": "r²SCAN+rVV10 single points in two plane-wave PAW programs, our DFT code and VASP 6.6.1 (at 600 eV, mostly on its GW or hard potentials, with real-space projectors and from a rough start in RPBE), on a saddle and the minima on its two sides, as rev-vdW-DF2 made them from a learned potential's path. They share the slab of 80 atoms, the k-mesh and the smearing. Both values are without spin, so that they can be compared. rev-vdW-DF2 found no moment at the saddle, though r²SCAN may have a lower, magnetic state. The minima needn't be the lowest states of the reactants and products, and a star marks what is adsorbed. This tests the programs, and says nothing of the functional's own error.", "bonded": {"before": "C to 1 Rh (×2); H to 1 Rh", "top": "C to 1 Rh (×2); H to 1 Rh", "after": "C to 1 Rh (×2); H to 2 Rh"}, "top_above_the_minimum_before_it_eV": {"our DFT code": -0.006, "VASP": -0.006, "difference": "0.000 eV, of values near zero"}, "top_above_the_minimum_after_it_eV": {"our DFT code": 0.664, "VASP": 0.667, "difference": "0.003 eV, 0.5% of their mean size"}, "run_times": ["r²SCAN+rVV10 single point on a slab in our DFT code, with a search for lower electronic states, 3 runs (93 atoms): 203 to 419 s each on 16 vCPUs (AMD EPYC, Intel Xeon)."]}